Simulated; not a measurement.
{"material": "P4₁2₁2 MgAs₄(101) on I4mm BaSrTi₂O₆(110) [perovskite (100)]", "family": "junctions of semiconductors and insulators", "design": {"substrate": "BaSrTi2O6", "film": "MgAs4", "fit": 1}, "method": "One abrupt interface between two stoichiometric slabs in vacuum, at 0 K, with the film strained to the substrate. Indices are on the axes of each space group's standard setting. Each crystal was relaxed beforehand in r²SCAN+rVV10 in VASP. The learned potential PET-MAD ranked its faces and endings, and with D3 chose the arrangement, and but for magnetic metals and some other magnets set the film's thinning and inner displacements and each slab's far face, which DFT holds as they are. r²SCAN+rVV10 in our DFT code (PAW, 480 eV, dipole correction) relaxed up to 6 Å on each side of the interface, and the same atoms of each slab alone, for up to three pairs of endings. The values are those of the pair with the highest work of separation less the cost of its two cuts, which is the potential's less what the bare slabs gain in DFT. Band edges are those of the unstrained bulk crystals in HSE06, plus any spin–orbit shift from r²SCAN in VASP, lined up by the atoms' potentials in each slab's middle, and followed to the interface along any field there.", "check_against_measurements": {"summary": "The valence offsets were compared with published measurements on 103 pairs, whatever face was measured, and the conduction offsets on 40, many of them derived from measured gaps. They were 0.91 and 0.93 eV off (root mean square). Half of the valence offsets were within 0.38 eV, but 19 missed by over 1 eV, and the worst by 3.9 eV. Sorted afterwards, those with a face that is said to be made neutral by a partly filled plane, or with a warning of a field, did no better than predicting no change, and those with a gap of over 6 eV were about 1.2 eV off. The work and the dipole are unchecked. About a fifth of the library was added after this comparison: most of its magnets, ordered alloys and semimetals, every crystal of over 24 atoms, and those with Pr, Nd or a noble gas.", "properties": {"valence offset": {"bar": "missed, with a mean error in a change of 0.92 eV, against a bar of 0.35 and 1.76 for predicting no change", "least_change_taken_as_resolved": "0.95 eV"}, "conduction offset": {"bar": "missed, with a mean error in a change of 0.70 eV, against a bar of 0.35 and 1.42 for predicting no change", "least_change_taken_as_resolved": "0.95 eV"}}}, "known_limit": "Our DFT code often warns that a k-mesh, which is shifted off Γ, lacks the crystal's symmetry. For 107 bulk crystals with that warning, the HSE06 gaps were within 0.1 eV of VASP's. Its effect on the slabs is untested.", "warnings": ["BaSrTi₂O₆ is a small ordered cell, which stands for a crystal whose mixed atoms are usually disordered. Its gap and band edges may differ from a random one's by a few tenths of an eV.", "Nothing tests how far the two crystals would react in time, or whether this interface could be grown. Other faces, endings or oxygen contents can give very different values."], "caution": "Some of these results are doubtful; see the notes after them.", "substrate": {"formula": "BaSrTi2O6", "space_group": "I4mm", "lattice_lengths_A": [5.577, 5.577, 7.928], "face": "(110)", "cells_in_the_ending": 1, "outer_planes_before_relaxing": "Ti₂O₄, BaSrO₂ at 2.0 Å", "on_the_relaxed_bare_face": "each element's outermost atom lies at a depth of 0.0 Å for O, 0.1 Å for Ti, 1.8 Å for Sr and 1.9 Å for Ba", "hse06_gap_eV": 3.31, "r2scan_rvv10_gap_without_spin_orbit_coupling_eV": 2.23, "spin_orbit_coupling_included": true, "bare_ionisation_energy_eV": 7.32, "bare_electron_affinity_eV": 4.01}, "film": {"formula": "MgAs4", "space_group": "P4_12_12", "lattice_lengths_A": [5.401, 5.401, 15.846], "face": "(101)", "cells_in_the_ending": 1, "outer_planes_before_relaxing": "Mg, As at 0.4 Å, Mg at 1.3 Å, As at 1.6 Å (the cut goes through a plane of MgAs₂, and leaves it partly filled, with As)", "on_the_relaxed_bare_face": "each element's outermost atom lies at a depth of 0.0 Å for As and 0.8 Å for Mg", "note": "The lattice lengths are the unstrained crystal's, and the bare levels the strained film's.", "hse06_gap_eV": 1.4, "r2scan_rvv10_gap_without_spin_orbit_coupling_eV": 1.08, "spin_orbit_coupling_included": true, "bare_ionisation_energy_eV": 5.26, "bare_electron_affinity_eV": 3.86}, "fit": "1 cell of MgAs₄(101) on 3 of BaSrTi₂O₆(110), with [010] along [1-11], in 93.8 Å² and 250 atoms; the film is strained by +3.6% and +0.2% in the plane and −1.4% along its normal", "values": {"valence_offset_eV": 2.62, "conduction_offset_eV": 0.72, "work_of_separation_J_per_m2": 0.93, "shortest_distance_across_A": 2.04, "interface_dipole_eV": 0.57, "alignment": "staggered (type II), with the lower conduction edge in BaSrTi₂O₆ and the higher valence edge in MgAs₄"}, "standard_errors": {"work_of_separation_J_per_m2": 0.01, "valence_offset_eV": 0.21, "conduction_offset_eV": 0.21, "interface_dipole_eV": 0.23, "shortest_distance_across_A": 0.09}, "definitions": {"valence_offset_eV": "The film's valence edge less the substrate's.", "conduction_offset_eV": "The film's conduction edge less the substrate's.", "work_of_separation_J_per_m2": "The energy to part the interface into two relaxed slabs, with the film still strained.", "shortest_distance_across_A": "The shortest distance between an atom of the substrate and one of the film.", "interface_dipole_eV": "How far joining raises the film's levels against the substrate's, from where a common vacuum level puts them.", "standard_errors": "Rough allowances for tied endings, a field in a slab, charge in r²SCAN's bands or a semimetal's gap on the k-mesh. They aren't statistical, and leave out the method's own error."}, "search": ["the learned potential PET-MAD, with D3's dispersion, relaxed 96 placings of 6 pairs of endings, and has a work of separation of 0.99 J/m² for this one", "BaSrTi₂O₆ ends, before relaxing and in one cell of its face, in Ti₂O₄, BaSrO₂ at 2.0 Å", "MgAs₄ ends, before relaxing and in one cell of its face, in Mg, As at 0.4 Å, Mg at 1.3 Å, As at 1.6 Å (the cut goes through a plane of MgAs₂, and leaves it partly filled, with As)", "BaSrTi₂O₆'s indices are on its ordered cell's axes, and its (110) is the (100) face of its parent perovskite", "MgAs₄ is chiral, and the search may have laid it in either hand"], "other_endings": ["in the same DFT with MgAs₄ ending in As, Mg at 0.9 Å, MgAs at 1.3 Å, As₂ at 1.7 Å (the cut goes through a plane of MgAs₂, and leaves it partly filled, with As), which ranks 0.09 J/m² behind: valence offset +2.76 eV, conduction offset +0.86 eV, dipole +0.36 eV and work of separation 0.91 J/m², with a bare ionisation energy of 4.91 eV for MgAs₄ and As–O nearest across (its joined cell's furthest atom, of Mg, moved 1.59 Å; less sure, for a field in a slab, next to no gap in the joined cell, a rearranged joined cell and a rearranged bare slab)", "in the same DFT with MgAs₄ ending in Mg, As₂ at 1.0 Å, MgAs₂ at 1.4 Å, As₂ at 2.3 Å, which ranks 0.11 J/m² behind: valence offset +2.70 eV, conduction offset +0.80 eV, dipole +0.52 eV and work of separation 0.86 J/m², with a bare ionisation energy of 5.13 eV for MgAs₄ and Mg–O nearest across (its joined cell's furthest atom, of Mg, moved 0.93 Å; less sure, for a field in a slab)", "another pair of endings ties with the first, in this ranking or in the potential's alone, so its values could have come first"], "bonding": "shortest distance across 2.04 Å (Mg–O, the film's atom first); contacts within 1.17 times their covalent radii and 0.7 Å of both atoms' shortest: Mg–O 8.5 per nm² at 2.04–2.25 Å, As–Ti 3.2 per nm² at 2.69–3.17 Å", "structure": {"cell_A": [[5.592, 0.0, 0.0], [-0.087, 16.774, 0.0], [0.0, 0.0, 60.48]], "symbols": "Ba Sr O O O Ti Ti O O O Ba Sr O O O Ti Ti O O O Ba Sr O O O Ti Ti O O O Ba Sr O O O Ti Ti O O O Ba Sr O O O Ti Ti O O O Ba Sr O O O Ti Ti O O O Ba Sr O O O Ti Ti O O O Ba Sr O O O Ti Ti O O O Ba Sr O O O Ti Ti O O O Ba Sr O O O Ti Ti O O O Ba Sr O O O Ti Ti O O O Ba Sr O O O Ti Ti O O O Ba Sr O O O Ti Ti O O O Ba Sr O O O Ti Ti O O O Ba Sr O O O Ti Ti O O O Mg As Mg As As As As As As As As As As As As As Mg As As Mg Mg As As Mg As As As As As As As As As As As As Mg As As Mg Mg As As Mg As As As As As As As As As As As As Mg As As Mg Mg As As Mg As As As As As As As As As As As As Mg As As Mg Mg As As Mg As As As As As As As As As As As As As Mg As Mg", "substrate_atoms": 150, "positions_from_the_learned_potential_A": [[2.77, 2.82, 7.54], [0.0, 0.01, 7.82], [2.72, 0.03, 7.55], [5.54, 2.87, 7.55], [1.34, 4.23, 9.49], [2.76, 5.6, 9.44], [-0.01, 2.8, 9.44], [4.12, 4.24, 9.47], [1.35, 1.45, 9.47], [4.15, 1.43, 9.45], [5.57, 0.02, 11.5], [2.78, 2.81, 11.5], [5.51, 2.84, 11.47], [2.75, 0.06, 11.47], [4.13, 1.45, 13.42], [-0.01, 2.79, 13.43], [2.77, 5.59, 13.43], [1.33, 1.46, 13.43], [4.11, 4.25, 13.43], [1.32, 4.25, 13.44], [2.76, 2.82, 15.4], [5.58, 0.01, 15.4], [2.74, 0.05, 15.4], [5.53, 2.85, 15.4], [1.32, 4.25, 17.37], [2.77, 5.59, 17.37], [-0.01, 2.79, 17.37], [4.11, 4.25, 17.37], [1.33, 1.46, 17.37], [4.13, 1.45, 17.38], [5.57, 0.02, 19.35], [2.77, 2.8, 19.35], [5.52, 2.84, 19.35], [2.75, 0.06, 19.35], [4.16, 1.45, 21.34], [5.55, 2.81, 21.25], [2.73, 5.63, 21.23], [1.36, 1.45, 21.33], [4.13, 4.24, 21.34], [1.34, 4.24, 21.33], [2.75, 2.85, 23.31], [5.53, 0.04, 23.29], [2.78, 0.05, 23.33], [-0.0, 2.83, 23.34], [1.39, 4.31, 25.48], [2.71, 5.61, 25.15], [5.5, 2.75, 25.16], [4.32, 4.32, 25.25], [1.4, 1.41, 25.26], [4.21, 1.45, 25.27], [2.74, 8.41, 7.54], [-0.03, 5.6, 7.82], [2.69, 5.63, 7.55], [5.51, 8.46, 7.55], [1.31, 9.82, 9.49], [2.74, 11.19, 9.44], [-0.04, 8.4, 9.44], [4.09, 9.83, 9.47], [1.32, 7.04, 9.47], [4.12, 7.03, 9.45], [5.54, 5.61, 11.5], [2.75, 8.4, 11.5], [5.48, 8.43, 11.47], [2.72, 5.65, 11.47], [4.1, 7.04, 13.42], [-0.04, 8.39, 13.43], [2.74, 11.18, 13.43], [1.3, 7.05, 13.43], [4.08, 9.84, 13.43], [1.29, 9.84, 13.44], [2.73, 8.41, 15.4], [5.56, 5.6, 15.4], [2.71, 5.64, 15.4], [5.5, 8.44, 15.4], [1.29, 9.84, 17.37], [2.74, 11.18, 17.37], [-0.04, 8.39, 17.37], [4.08, 9.84, 17.37], [1.3, 7.05, 17.37], [4.1, 7.04, 17.38], [5.54, 5.62, 19.35], [2.75, 8.39, 19.35], [5.49, 8.44, 19.35], [2.72, 5.65, 19.35], [4.11, 7.02, 21.31], [5.51, 8.42, 21.28], [2.7, 11.2, 21.26], [1.32, 7.03, 21.32], [4.09, 9.83, 21.32], [1.3, 9.83, 21.34], [2.68, 8.43, 23.33], [5.51, 5.64, 23.14], [2.74, 5.62, 23.33], [5.47, 8.35, 23.28], [1.21, 9.89, 25.13], [2.65, 11.28, 25.13], [5.43, 8.48, 25.19], [4.15, 9.87, 25.26], [1.3, 6.92, 25.31], [4.2, 6.96, 25.41], [2.71, 14.0, 7.54], [-0.06, 11.19, 7.82], [2.66, 11.22, 7.55], [5.48, 14.05, 7.55], [1.28, 15.41, 9.49], [2.79, 0.01, 9.44], [-0.07, 13.99, 9.44], [4.06, 15.42, 9.47], [1.29, 12.63, 9.47], [4.09, 12.62, 9.45], [5.51, 11.21, 11.5], [2.72, 13.99, 11.5], [5.46, 14.02, 11.47], [2.69, 11.24, 11.47], [4.08, 12.63, 13.42], [-0.07, 13.98, 13.43], [2.71, 16.77, 13.43], [1.27, 12.64, 13.43], [4.05, 15.44, 13.43], [1.27, 15.43, 13.44], [2.7, 14.0, 15.4], [5.53, 11.19, 15.4], [2.68, 11.23, 15.4], [5.47, 14.03, 15.4], [1.27, 15.43, 17.37], [2.71, 16.77, 17.37], [-0.07, 13.98, 17.37], [4.05, 15.44, 17.37], [1.27, 12.64, 17.37], [4.08, 12.63, 17.38], [5.51, 11.21, 19.35], [2.72, 13.99, 19.35], [5.46, 14.03, 19.35], [2.69, 11.24, 19.35], [4.09, 12.64, 21.32], [5.48, 14.01, 21.26], [2.76, 0.02, 21.25], [1.28, 12.64, 21.33], [4.06, 15.43, 21.33], [1.28, 15.43, 21.35], [2.68, 14.02, 23.33], [5.48, 11.25, 23.17], [2.74, 11.24, 23.28], [5.47, 14.03, 23.35], [1.3, 15.43, 25.25], [2.68, 0.07, 25.14], [5.45, 14.18, 25.21], [4.12, 15.41, 25.31], [1.24, 12.5, 25.25], [4.13, 12.51, 25.34], [2.5, 7.53, 52.2], [4.04, 9.45, 52.94], [3.07, 11.37, 51.39], [0.04, 8.34, 51.55], [1.82, 13.75, 51.12], [3.54, 5.37, 51.11], [3.58, 15.32, 50.51], [1.31, 9.87, 50.15], [5.12, 11.39, 49.65], [4.45, 7.14, 49.7], [1.68, 4.52, 49.77], [2.31, 0.32, 49.55], [4.09, 1.74, 49.17], [0.93, 13.25, 48.92], [0.74, 6.3, 48.39], [4.66, 14.73, 48.37], [2.38, 8.47, 48.1], [3.1, 3.58, 47.95], [3.95, 10.73, 47.64], [0.28, 0.29, 47.61], [2.98, 13.17, 46.87], [1.21, 2.71, 46.7], [0.29, 9.86, 46.5], [5.2, 4.93, 46.33], [1.81, 15.51, 46.09], [3.55, 7.12, 46.09], [3.72, 0.24, 45.48], [1.37, 11.62, 45.21], [5.06, 13.07, 44.78], [4.49, 8.88, 44.7], [1.71, 6.3, 44.71], [2.32, 2.1, 44.62], [4.21, 3.57, 44.18], [0.85, 14.95, 43.93], [0.75, 8.06, 43.33], [4.6, 16.45, 43.32], [2.38, 10.25, 43.08], [3.1, 5.32, 42.9], [3.96, 12.46, 42.69], [0.21, 2.06, 42.54], [2.95, 14.87, 41.83], [1.2, 4.46, 41.66], [0.28, 11.6, 41.46], [5.19, 6.67, 41.29], [1.89, 0.48, 41.05], [3.54, 8.86, 41.05], [3.71, 1.98, 40.45], [1.36, 13.37, 40.17], [5.05, 14.82, 39.74], [4.48, 10.62, 39.66], [1.7, 8.04, 39.67], [2.32, 3.85, 39.58], [4.2, 5.32, 39.15], [0.84, 16.69, 38.89], [0.74, 9.8, 38.29], [4.68, 1.42, 38.28], [2.37, 12.0, 38.04], [3.09, 7.07, 37.86], [3.95, 14.21, 37.65], [0.2, 3.8, 37.5], [2.94, 16.62, 36.79], [1.19, 6.2, 36.62], [0.27, 13.35, 36.42], [5.18, 8.42, 36.25], [1.88, 2.22, 36.01], [3.53, 10.61, 36.01], [3.7, 3.73, 35.41], [1.35, 15.11, 35.13], [5.04, 16.56, 34.7], [4.47, 12.37, 34.62], [1.69, 9.79, 34.63], [2.31, 5.59, 34.54], [4.19, 7.06, 34.11], [0.92, 1.67, 33.85], [0.73, 11.55, 33.25], [4.67, 3.16, 33.24], [2.36, 13.74, 33.0], [3.08, 8.82, 32.82], [3.92, 15.93, 32.65], [0.28, 5.53, 32.46], [3.09, 1.56, 31.72], [1.26, 7.94, 31.45], [0.17, 14.99, 31.38], [5.09, 10.27, 31.33], [1.94, 3.92, 31.01], [3.37, 12.41, 30.94], [3.87, 5.38, 30.52], [1.34, 0.0, 30.17], [5.17, 1.44, 29.8], [4.23, 14.2, 29.56], [1.36, 11.69, 29.75], [2.49, 7.1, 29.48], [3.98, 9.09, 29.23], [0.91, 3.23, 28.85], [0.37, 13.25, 28.18], [4.5, 4.54, 28.38], [2.2, 10.31, 27.97], [-0.02, 5.67, 26.29], [0.3, 8.67, 27.8], [5.44, 11.25, 26.29]], "relaxed_positions_A": [[2.77, 2.82, 7.54], [0.0, 0.01, 7.82], [2.72, 0.03, 7.55], [5.54, 2.87, 7.55], [1.34, 4.23, 9.49], [2.76, 5.6, 9.44], [-0.01, 2.8, 9.44], [4.12, 4.24, 9.47], [1.35, 1.45, 9.47], [4.15, 1.43, 9.45], [5.57, 0.02, 11.5], [2.78, 2.81, 11.5], [5.51, 2.84, 11.47], [2.75, 0.06, 11.47], [4.13, 1.45, 13.42], [-0.01, 2.79, 13.43], [2.77, 5.59, 13.43], [1.33, 1.46, 13.43], [4.11, 4.25, 13.43], [1.32, 4.25, 13.44], [2.76, 2.82, 15.4], [5.58, 0.01, 15.4], [2.74, 0.05, 15.4], [5.53, 2.85, 15.4], [1.32, 4.25, 17.37], [2.77, 5.59, 17.37], [-0.01, 2.79, 17.37], [4.11, 4.25, 17.37], [1.33, 1.46, 17.37], [4.13, 1.45, 17.38], [5.57, 0.02, 19.35], [2.77, 2.8, 19.35], [5.52, 2.84, 19.35], [2.75, 0.06, 19.35], [4.15, 1.44, 21.35], [5.55, 2.82, 21.26], [2.73, 5.63, 21.24], [1.36, 1.45, 21.33], [4.13, 4.23, 21.34], [1.34, 4.24, 21.33], [2.75, 2.85, 23.32], [5.53, 0.04, 23.29], [2.77, 0.05, 23.34], [-0.0, 2.83, 23.34], [1.38, 4.3, 25.48], [2.7, 5.62, 25.15], [5.5, 2.74, 25.16], [4.32, 4.32, 25.24], [1.39, 1.42, 25.26], [4.2, 1.45, 25.25], [2.74, 8.41, 7.54], [-0.03, 5.6, 7.82], [2.69, 5.63, 7.55], [5.51, 8.46, 7.55], [1.31, 9.82, 9.49], [2.74, 11.19, 9.44], [-0.04, 8.4, 9.44], [4.09, 9.83, 9.47], [1.32, 7.04, 9.47], [4.12, 7.03, 9.45], [5.54, 5.61, 11.5], [2.75, 8.4, 11.5], [5.48, 8.43, 11.47], [2.72, 5.65, 11.47], [4.1, 7.04, 13.42], [-0.04, 8.39, 13.43], [2.74, 11.18, 13.43], [1.3, 7.05, 13.43], [4.08, 9.84, 13.43], [1.29, 9.84, 13.44], [2.73, 8.41, 15.4], [5.56, 5.6, 15.4], [2.71, 5.64, 15.4], [5.5, 8.44, 15.4], [1.29, 9.84, 17.37], [2.74, 11.18, 17.37], [-0.04, 8.39, 17.37], [4.08, 9.84, 17.37], [1.3, 7.05, 17.37], [4.1, 7.04, 17.38], [5.54, 5.62, 19.35], [2.75, 8.39, 19.35], [5.49, 8.44, 19.35], [2.72, 5.65, 19.35], [4.1, 7.01, 21.32], [5.5, 8.43, 21.29], [2.7, 11.22, 21.27], [1.32, 7.02, 21.32], [4.09, 9.82, 21.33], [1.29, 9.83, 21.35], [2.67, 8.43, 23.33], [5.5, 5.64, 23.13], [2.72, 5.63, 23.34], [5.47, 8.34, 23.3], [1.2, 9.88, 25.14], [2.64, 11.28, 25.15], [5.43, 8.49, 25.2], [4.15, 9.86, 25.29], [1.31, 6.91, 25.34], [4.19, 6.96, 25.42], [2.71, 14.0, 7.54], [-0.06, 11.19, 7.82], [2.66, 11.22, 7.55], [5.48, 14.05, 7.55], [1.28, 15.41, 9.49], [2.79, 0.01, 9.44], [-0.07, 13.99, 9.44], [4.06, 15.42, 9.47], [1.29, 12.63, 9.47], [4.09, 12.62, 9.45], [5.51, 11.21, 11.5], [2.72, 13.99, 11.5], [5.46, 14.02, 11.47], [2.69, 11.24, 11.47], [4.08, 12.63, 13.42], [-0.07, 13.98, 13.43], [2.71, 16.77, 13.43], [1.27, 12.64, 13.43], [4.05, 15.44, 13.43], [1.27, 15.43, 13.44], [2.7, 14.0, 15.4], [5.53, 11.19, 15.4], [2.68, 11.23, 15.4], [5.47, 14.03, 15.4], [1.27, 15.43, 17.37], [2.71, 16.77, 17.37], [-0.07, 13.98, 17.37], [4.05, 15.44, 17.37], [1.27, 12.64, 17.37], [4.08, 12.63, 17.38], [5.51, 11.21, 19.35], [2.72, 13.99, 19.35], [5.46, 14.03, 19.35], [2.69, 11.24, 19.35], [4.09, 12.63, 21.32], [5.48, 14.03, 21.27], [2.76, 0.03, 21.26], [1.28, 12.63, 21.34], [4.07, 15.42, 21.34], [1.27, 15.42, 21.35], [2.67, 14.02, 23.33], [5.48, 11.26, 23.15], [2.75, 11.24, 23.3], [5.46, 14.01, 23.37], [1.29, 15.43, 25.25], [2.68, 0.07, 25.16], [5.45, 14.18, 25.22], [4.11, 15.41, 25.29], [1.23, 12.48, 25.26], [4.12, 12.5, 25.39], [2.53, 7.56, 52.27], [4.07, 9.48, 53.01], [3.1, 11.4, 51.46], [0.07, 8.36, 51.62], [1.85, 13.78, 51.19], [3.57, 5.4, 51.18], [3.61, 15.34, 50.58], [1.34, 9.9, 50.21], [5.15, 11.42, 49.71], [4.48, 7.17, 49.77], [1.71, 4.55, 49.84], [2.34, 0.34, 49.61], [4.12, 1.77, 49.24], [0.96, 13.28, 48.98], [0.77, 6.33, 48.45], [4.69, 14.76, 48.44], [2.41, 8.49, 48.17], [3.13, 3.61, 48.02], [3.98, 10.76, 47.71], [0.31, 0.32, 47.68], [3.01, 13.2, 46.94], [1.24, 2.74, 46.77], [0.32, 9.89, 46.57], [5.23, 4.96, 46.39], [1.84, 15.53, 46.15], [3.58, 7.15, 46.15], [3.75, 0.26, 45.55], [1.4, 11.65, 45.28], [5.09, 13.1, 44.85], [4.52, 8.91, 44.77], [1.74, 6.33, 44.77], [2.36, 2.13, 44.69], [4.24, 3.6, 44.25], [0.88, 14.98, 43.99], [0.78, 8.08, 43.39], [4.63, 16.47, 43.39], [2.41, 10.28, 43.14], [3.13, 5.35, 42.97], [3.99, 12.49, 42.76], [0.24, 2.08, 42.61], [2.98, 14.9, 41.89], [1.23, 4.48, 41.73], [0.31, 11.63, 41.53], [5.23, 6.7, 41.35], [1.92, 0.5, 41.12], [3.57, 8.89, 41.11], [3.75, 2.01, 40.51], [1.39, 13.39, 40.24], [5.08, 14.84, 39.81], [4.51, 10.65, 39.73], [1.73, 8.07, 39.74], [2.35, 3.87, 39.65], [4.23, 5.34, 39.21], [0.87, 16.72, 38.95], [0.77, 9.83, 38.35], [4.71, 1.44, 38.35], [2.4, 12.02, 38.11], [3.12, 7.1, 37.93], [3.98, 14.23, 37.72], [0.23, 3.83, 37.57], [2.97, 16.65, 36.85], [1.23, 6.23, 36.69], [0.3, 13.38, 36.49], [5.22, 8.45, 36.32], [1.91, 2.25, 36.08], [3.56, 10.64, 36.07], [3.74, 3.75, 35.47], [1.39, 15.14, 35.2], [5.07, 16.59, 34.77], [4.5, 12.4, 34.69], [1.72, 9.82, 34.7], [2.34, 5.62, 34.61], [4.22, 7.09, 34.17], [0.95, 1.69, 33.91], [0.76, 11.58, 33.32], [4.7, 3.19, 33.31], [2.39, 13.77, 33.07], [3.11, 8.84, 32.89], [3.94, 15.98, 32.68], [0.34, 5.56, 32.55], [3.05, 1.6, 31.84], [1.31, 7.96, 31.5], [0.15, 14.99, 31.39], [5.1, 10.28, 31.4], [2.07, 4.0, 31.11], [3.38, 12.41, 30.97], [4.01, 5.42, 30.53], [1.4, -0.09, 30.03], [5.46, 1.61, 30.22], [4.24, 14.2, 29.57], [1.35, 11.71, 29.78], [2.55, 7.12, 29.53], [4.0, 9.12, 29.26], [1.12, 3.29, 28.97], [0.44, 13.31, 28.21], [4.64, 4.46, 28.43], [2.15, 10.28, 28.0], [-0.03, 5.66, 26.29], [0.31, 8.57, 27.85], [5.45, 11.26, 26.31]], "largest_force_eV_per_A": 0.043}, "notes_on_the_results": {"warnings": ["The slab of BaSrTi₂O₆ carries a field, by which its levels are put 0.24 eV lower at the interface than in its middle. The values are less sure for that.", "The slab of MgAs₄ carries a field, by which its levels are put 0.19 eV lower at the interface than in its middle. The values are less sure for that.", "Alone, the slab of MgAs₄ has states deep in its gap, as a face that isn't fully reconstructed does. Its bare levels, the dipole and the work may therefore be far from a real surface's, and so may the line-up where the crystals hardly bond.", "In r²SCAN's narrower gaps the two crystals' bands overlap, so charge that passes between them may make the offsets too small.", "The joined cell has rearranged, moving an atom of Mg in MgAs₄ by 2.1 Å, and another search could end elsewhere.", "The crystals have begun to react or mix, and the values include that. These atoms have lost at least half of their shortest bonds to their own crystal, and are bonded to the other: 1 Mg of MgAs₄ (from As to O)."]}, "run_times": ["structure search with the learned potential PET-MAD and D3 (250 atoms): 1,407 s on 16 vCPUs (AMD EPYC).", "r²SCAN+rVV10 potentials and edges of a bulk crystal in our DFT code, 2 runs (10 to 20 atoms): 9 to 10 s each on 16 vCPUs (AMD EPYC).", "HSE06 band edges of a bulk crystal in our DFT code, 2 runs (10 to 20 atoms): 11 to 27 s each on 16 vCPUs (AMD EPYC).", "r²SCAN+rVV10 relaxation of a slab in our DFT code, 8 runs (100 to 250 atoms): 298 to 4,124 s each on 16 vCPUs (Intel Xeon).", "r²SCAN+rVV10 single point of a slab in our DFT code, 7 runs (100 to 250 atoms): 165 to 1,279 s each on 16 vCPUs (Intel Xeon)."]}